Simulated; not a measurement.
{"property": "nucleation of a metal on a surface: a small cluster, flat against heaped", "metal": "Ru", "atoms": 4, "substrate": "Rh(111)", "series": ["Ru clusters on Rh(111), by the number of atoms", "Clusters of 4 atoms on Rh(111), by the metal", "Clusters of 4 Ru atoms, by the substrate"], "slab": "The slab was cut from the bulk crystal, and its lowest 32 atoms are held. Its cell has 64 atoms.", "method": "Plane-wave PAW DFT, with a dipole correction, a 3×3 k-mesh and 0.15 eV of Gaussian smearing, from which the energies are extrapolated to none. PBEsol (cutoff 420 eV) chose the structures. r²SCAN+rVV10 (450 eV) and RPBE (420 eV) relaxed those again wherever they give a value, with no wider search. Each of these has its own lattice constant. In the DFT code each final energy had a search for lower electronic states with collinear spins, which doesn't try every magnetic order. There is no spin–orbit, zero-point or thermal term, and no vibrations were calculated. The free atom is in each method's lowest state, which needn't be the real atom's.", "search": "The learned potentials PET-MAD-S v1.6.0 and PET-OMat-S v1.0.0 (with D3) relaxed 220 random, grown and altered starts, and any that split or came within 4.3 Å of its periodic image was dropped. PBEsol at 420 eV on a 2×2 k-mesh shifted off Γ began to relax 15 of their low structures, and went on with 3, of which 2 had the full settings. A potential also chose some of the relaxations' steps, but every structure here ends on DFT's own forces (at most 0.06 eV/Å, or 0.08 in the other relaxed methods).", "definitions": "A cluster is heaped if an atom sits on top of others, or stands over 1.2 Å above one and clearly further from the slab, so an upright one counts. Any other is called flat, and can be tilted, puckered or even three-dimensional. Either may be a saddle. One under which a bond of the slab has parted counts apart, as reacted. Reactions, alloying and defects weren't searched for. But for their difference, the energies are of the lower of flat and heaped, and a positive binding is a gain.", "known_errors": "This method missed our own marks against measurements. In r²SCAN+rVV10, dimers' binding on metals had a median error of 47% (0.09 eV; always guessing the measured median gives 34%), too strong in 6 of 14, with the right sign in 10 of 11 changes over 0.1 eV. Lone atoms' binding, nearly all on metals, had a median error of 26% (0.53 eV; always guessing the measured median gives 15%), too strong in 21 of 26, with the right sign in 48 of 62 changes over 0.1 eV. Whether the flat cluster of six is the lower gave the observed wetting in 50 of 59 pairs, and wrongly said 'wets' in 9 and 'does not wet' in 0, while guessing that metals alone are wetted gets 50. No nitride, silica or passivated face was among these. A search of twice the effort from another seed, on 25 random pairs of this sort, ended over 0.1 eV lower for 8 of 129 structures and as much higher for 1 (by at most 1.2 eV, or 11% of that one's binding against free atoms). It found 6 forms that the first hadn't, and missed 3. With a denser mesh (and a metal one layer thicker) or a wider sheet, the binding per atom of 12 clusters of four against free atoms moved by at most 0.09 eV (2%). Heaped less flat moved by at most 0.11 eV (10% of its mean size), but for one case whose new search missed the lowest heap, by 2.0 eV.", "doubts": ["Some of these results are doubtful; see the notes after them."], "energies_eV": {"heaped less flat, for the whole cluster (positive if flat is lower)": {"PBEsol": 1.37, "r²SCAN+rVV10": 1.38, "RPBE": 1.14}, "binding per atom, against lone adatoms": {"PBEsol": 0.97, "r²SCAN+rVV10": 0.7, "RPBE": 0.77}, "binding of the last atom, against a lone adatom": {"PBEsol": 1.52, "r²SCAN+rVV10": 1.25, "RPBE": 1.27}, "energy per atom over the bulk metal": {"PBEsol": 1.44, "r²SCAN+rVV10": 1.38, "RPBE": 1.23}, "binding per atom, against free atoms": {"PBEsol": 6.33, "r²SCAN+rVV10": 5.29, "RPBE": 4.75}, "binding against two clusters, of 2 and 2 atoms": {"PBEsol": 1.92, "r²SCAN+rVV10": 1.74, "RPBE": 1.63}}, "agreement_on_the_sign": {"heaped less flat, for the whole cluster (positive if flat is lower)": "all 3 methods agree", "binding per atom, against lone adatoms": "all 3 methods agree"}, "changes_of_form": ["The methods' values for the heaped cluster are of unlike magnetic states, whose atoms' moments sum to 0.0 μB in PBEsol, 4.7 μB in r²SCAN+rVV10 and 1.4 μB in RPBE."], "structures_in_PBEsol": {"surface_cell_ang": [[10.69, 0.0], [5.35, 9.26]], "flat": {"shape": "planar", "raised_atoms": 0, "distances_between_neighbours_ang": [2.31, 2.31, 2.37, 2.37], "each_atom's_nearest_in_the_slab_ang": ["Rh 2.45, Rh 2.61, Rh 2.72", "Rh 2.45, Rh 2.63, Rh 2.73", "Rh 2.45, Rh 2.63, Rh 2.73", "Rh 2.45, Rh 2.61, Rh 2.72"], "heights_over_the_clean_slab's_highest_atom_but_H_ang": [2.04, 2.07, 2.07, 2.04], "largest_move_of_a_slab_atom_but_H_ang": 0.1, "bader_charge_e": 0.45, "atoms'_Hirshfeld_moments_muB": [-0.3, 0.3, 0.3, -0.3], "moment_of_the_cell_muB": 0.0, "work_function_eV": 4.52, "binding_within_the_cluster_lifted_off_and_frozen_eV": 13.85, "binding_of_that_frozen_cluster_to_the_slab_eV": 11.45, "distance_to_its_periodic_image_ang": 7.6, "atoms_from_its_middle_ang": ["Ru 0.41 -1.60 -0.02", "Ru -0.41 1.60 0.02", "Ru -1.59 -0.45 0.02", "Ru 1.59 0.45 -0.02"], "nearest_slab_atoms_ang": ["Rh -0.70 -1.15 -2.15", "Rh 0.65 1.18 -2.15", "Rh 2.05 -1.18 -2.00", "Rh -2.05 1.18 -1.99", "Rh 0.67 -3.47 -1.97", "Rh 3.34 1.16 -1.97", "Rh -3.34 -1.16 -1.96", "Rh -0.66 3.48 -1.96"]}, "heaped": {"shape": "three-dimensional", "raised_atoms": 1, "distances_between_neighbours_ang": [2.36, 2.36, 2.36, 2.62, 2.62, 2.62], "each_atom's_nearest_in_the_slab_ang": ["Rh 2.46, Rh 2.46, Rh 2.51", "Rh 2.46, Rh 2.46, Rh 2.51", "Rh 2.46, Rh 2.46, Rh 2.51", "Rh 3.81"], "heights_over_the_clean_slab's_highest_atom_but_H_ang": [1.92, 1.92, 1.92, 3.73], "largest_move_of_a_slab_atom_but_H_ang": 0.1, "bader_charge_e": 0.42, "atoms'_Hirshfeld_moments_muB": [0.0, 0.0, 0.0, 0.0], "moment_of_the_cell_muB": 0.0, "work_function_eV": 4.37, "binding_within_the_cluster_lifted_off_and_frozen_eV": 12.87, "binding_of_that_frozen_cluster_to_the_slab_eV": 11.07, "distance_to_its_periodic_image_ang": 8.1, "atoms_from_its_middle_ang": ["Ru 1.31 -0.76 -0.45", "Ru -1.31 -0.76 -0.45", "Ru 0.00 1.51 -0.45", "Ru 0.00 0.00 1.36"], "nearest_slab_atoms_ang": ["Rh 1.39 2.36 -2.30", "Rh 2.74 0.02 -2.30", "Rh -1.39 2.36 -2.30", "Rh -2.74 0.02 -2.30", "Rh -1.35 -2.38 -2.30", "Rh 1.35 -2.38 -2.30", "Rh 0.00 0.00 -2.45"]}}, "lone_adatom": {"binding_against_the_free_atom_eV": {"PBEsol": 5.36, "r²SCAN+rVV10": 4.59, "RPBE": 3.98}, "in_PBEsol": {"each_atom's_nearest_in_the_slab_ang": ["Rh 2.36, Rh 2.36, Rh 2.37"], "heights_over_the_clean_slab's_highest_atom_but_H_ang": [1.73], "largest_move_of_a_slab_atom_but_H_ang": 0.14, "bader_charge_e": 0.18, "atoms'_Hirshfeld_moments_muB": [1.2], "moment_of_the_cell_muB": 2.0, "work_function_eV": 4.78}}, "free_atom's_unpaired_electrons": {"PBEsol": 4.0, "r²SCAN+rVV10": 4.0, "RPBE": 4.0}, "bulk_metal_cohesive_energy_eV": {"PBEsol": 7.77, "r²SCAN+rVV10": 6.67, "RPBE": 5.98}, "clean_slab_in_PBEsol": {"work_function_eV": 5.29}, "other_runs": "Those of the lone adatom, the clean slab and the other references are in this pair's record of two atoms, and each smaller cluster's in its own.", "notes_on_the_results": {"doubts": ["The clean slab is magnetic in r²SCAN+rVV10, which may be an artefact, and the energies there include whatever of that magnetism the metal quenches."]}, "run_times": ["search for a cluster's structures on the learned potential PET-MAD-S v1.6.0 (68 atoms): 283 s on 8 vCPUs (Intel Xeon).", "search for a cluster's structures on the learned potential PET-OMat-S v1.0.0 (68 atoms): 185 s on 8 vCPUs (AMD EPYC).", "PBEsol points of a first look at a cluster (first steps chosen on PET-MAD-S v1.6.0, corrected to them), in the DFT code, 6 runs (68 atoms): 185 to 499 s each on 8 vCPUs (AMD EPYC, Intel Xeon).", "PBEsol points of a first look at a cluster (first steps chosen on PET-OMat-S v1.0.0, corrected to them), in the DFT code, 9 runs (68 atoms): 123 to 443 s each on 8 vCPUs (AMD EPYC).", "PBEsol points that relax a cluster (first steps chosen on PET-MAD-S v1.6.0, corrected to them), in the DFT code (68 atoms): 231 s on 8 vCPUs (Intel Xeon).", "PBEsol points that relax a cluster, with the search for lower states (first steps chosen on PET-OMat-S v1.0.0, corrected to them), in the DFT code, 2 runs (68 atoms): 271 to 1,043 s each on 16 vCPUs (AMD EPYC, Intel Xeon).", "r²SCAN+rVV10 points that relax a cluster, with the search for lower states (first steps chosen on PET-OMat-S v1.0.0, corrected to them), in the DFT code, 2 runs (68 atoms): 844 to 1,840 s each on 16 vCPUs (Intel Xeon).", "RPBE points that relax a cluster, with the search for lower states (first steps chosen on PET-OMat-S v1.0.0, corrected to them), in the DFT code, 2 runs (68 atoms): 734 to 756 s each on 16 vCPUs (Intel Xeon).", "PBEsol single points of a cluster lifted off its slab, with the search for lower states, in the DFT code, 2 runs (4 atoms): 56 to 111 s each on 8 vCPUs (Intel Xeon)."]}